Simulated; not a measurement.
{"title": "As (adatom) + Sb (top layer) → As (top layer) + Sb (adatom), on Si(001)-2×1, with its top layer of Sb", "sort": "incorporation of an adatom", "process": "epitaxy on Si from the vapour, or its doping, pretreatment or contamination", "equation": "As (adatom) + Sb (top layer) → As (top layer) + Sb (adatom)", "surface": "Si(001)-2×1, with its top layer of Sb: rows of dimers, eight to a cell. It is clean.", "series": [{"series": "incorporation of an adatom, as the top layers change (dopant: As; crystal: Si; face: (001)-2×1; cover: none)", "what_changes": "the top layers", "here": "with its top layer of Sb"}, {"series": "incorporation of an adatom, as the dopant changes (crystal: Si; face: (001)-2×1; cover: none; top layers: with its top layer of Sb)", "what_changes": "the dopant", "here": "As"}], "method": {"slab": "The slab has 7 atomic layers, and was built at the bulk's r²SCAN+rVV10 lattice constants. Its lowest two layers are held, as is the underside's ending of H. The top's reconstruction and cover were chosen, and weren't tested against others. For this record DFT relaxed all but the 64 held atoms of the slab's 145 (Si₉₆Sb₁₆AsH₃₂), in a periodic cell of 15.37 by 15.37 Å at 90° (2.36 nm²) that is 25 Å high.", "dft": "Plane-wave PAW DFT in our DFT code, with a cutoff of 510 eV (around which the plane waves fade out), the single k-point (0.25, 0.25), Gaussian smearing of 0.02 eV and a dipole correction. Structures were converged on r²SCAN+rVV10's own forces, to 0.03 eV/Å unless a doubt says otherwise, by our optimiser, in which a learned potential only chooses the next point. Each energy is then a single point with a search for lower electronic states, magnetic ones included. The values in HSE06-D3(BJ), rev-vdW-DF2 and RPBE are such single points on r²SCAN+rVV10's structures, and not those methods' own minima or saddles. RPBE has no dispersion term, so can put a state that dispersion binds, as it does a large adsorbed molecule, far too high.", "search": "Where a state's sites or forms were searched, that was done with the potential PET-MAD (PET-MAD-S 1.6, learned from r²SCAN without spin), with D3(BJ) added. DFT relaxed the lowest few, and its lowest is given, passing over any that were seen to have split or swapped atoms. A lower form may exist. Further starts, with the atom inside an opened dimer, were built by rule.", "warnings": "The optimiser's points go through the program's interface for dynamics, which can warn of a trajectory's energy whenever the search jumps to an unrelated structure. A real change of electronic state at a given structure shows against its single point, and is then listed as a doubt."}, "known_errors": ["This sort of energy hasn't been checked against measurements.", "On our structures, mostly of non-metals, VASP's single points repeated 133 of r²SCAN+rVV10's barriers to 0.008 eV on average (1% of their mean size), and 159 reaction energies to 0.012 eV (1%). A finer k-mesh moved such values by under 0.01 eV on average (under 1%), and by 0.17 eV at most.", "Energies are electronic ones, extrapolated to no smearing, with no zero-point, thermal or entropy terms and no spin–orbit coupling. They hold for this slab and coverage, and the slab's size wasn't varied for this case."], "values": [{"quantity": "incorporation energy", "definition": "The change in energy as an adatom of As and one Sb atom of the top layer swap roles, which is negative where that is favoured. Each adatom is in the lowest place that was found near the site, other than those in which it enters the lattice, which can be lower. No path between the two was calculated.", "eV": {"r²SCAN+rVV10": -0.52, "HSE06-D3(BJ)": -0.49, "rev-vdW-DF2": -0.48, "RPBE": -0.49}, "agreement": "The slab's 3 methods with dispersion agree on the sign, and span 0.04 eV, or 8% of r²SCAN+rVV10's value. RPBE, without dispersion, has the same sign as r²SCAN+rVV10."}], "states": {"about": "All of these are r²SCAN+rVV10's, unless a key names another method. An atom's number is its place in the cell, and a bonded neighbour is any atom within about 1.3 times the sum of the covalent radii, which at a saddle can be a mere contact. Bader's charges are left out where their basins were doubtful, and on a slab with covalent bonds between like atoms, where their signs can mislead. Löwdin's are on another scale, and are too positive by the electrons that their orbitals miss, as their mean shows. Atoms' moments are Hirshfeld's. A slab's gap and edges are those of the whole thin slab at its k-points, surface states and underside included, so they aren't the material's own. Those points omit Γ, so they can overstate even the slab's gap, and serve only to compare states. The dipole is the whole cell's, and is positive where its positive end is on top.", "each": [{"state": "As as an adatom", "formula": "Si₉₆Sb₁₆AsH₃₂", "forms_relaxed_by_dft": 4, "bonded_neighbours_Å": {"As145": "Sb12 2.64, Sb11 2.64", "Sb11": "Si23 2.57, Si27 2.58, As145 2.64"}, "loewdin_charges_e": {"As145": -0.12, "Sb11": 0.17, "mean of all atoms": 0.04}, "moments_muB": {"cell": 1.0, "As145": 0.74}, "gap_eV": {"r²SCAN+rVV10": 0.95, "HSE06-D3(BJ)": 1.35}, "band_edges_from_the_vacuum_eV": {"r²SCAN+rVV10": {"highest_filled": -5.5, "lowest_empty": -4.55}, "HSE06-D3(BJ)": {"highest_filled": -5.67, "lowest_empty": -4.32}}, "dipole_e_Å": -0.2, "positions_Å": "Sb11 7.37 7.68 15.41; Sb12 11.85 7.68 15.41; Si23 7.75 5.76 13.75; Si27 7.72 9.61 13.74; As145 9.61 8.14 16.73"}, {"state": "As in the top layer, and the Sb atom that it displaced as an adatom nearby", "formula": "Si₉₆Sb₁₆AsH₃₂", "forms_relaxed_by_dft": 7, "bonded_neighbours_Å": {"Sb145": "As11 2.64, Sb12 2.84", "As11": "Si23 2.37, Si27 2.37, Sb145 2.64"}, "loewdin_charges_e": {"Sb145": 0.15, "As11": -0.15, "mean of all atoms": 0.04}, "moments_muB": {"cell": 1.0, "Sb145": 0.76}, "gap_eV": {"r²SCAN+rVV10": 0.96, "HSE06-D3(BJ)": 1.33}, "band_edges_from_the_vacuum_eV": {"r²SCAN+rVV10": {"highest_filled": -5.46, "lowest_empty": -4.49}, "HSE06-D3(BJ)": {"highest_filled": -5.63, "lowest_empty": -4.31}}, "dipole_e_Å": -0.14, "positions_Å": "As11 7.34 7.69 15.16; Sb12 11.87 7.68 15.40; Si23 7.74 5.83 13.74; Si27 7.73 9.55 13.74; Sb145 9.40 7.88 16.79"}]}, "run_times": ["relaxations with the learned potential PET-MAD and D3(BJ), 2 runs (145 atoms): 283 to 993 s each on 8 vCPUs (AMD EPYC, Intel Xeon).", "r²SCAN+rVV10 relaxation in our DFT code, with the learned potential PET-MAD choosing the steps, 11 runs (145 atoms): 516 to 1,289 s each on 16 vCPUs (AMD EPYC, Intel Xeon).", "r²SCAN+rVV10 single point in our DFT code, with a search for lower electronic states, 11 runs (145 atoms): 142 to 364 s each on 16 vCPUs (AMD EPYC, Intel Xeon).", "rev-vdW-DF2 single point in our DFT code, with a search for lower electronic states, 2 runs (145 atoms): 113 to 178 s each on 16 vCPUs (AMD EPYC).", "RPBE single point in our DFT code, with a search for lower electronic states, 2 runs (145 atoms): 98 to 211 s each on 16 vCPUs (AMD EPYC, Intel Xeon).", "HSE06-D3(BJ) single point in our DFT code, with a search for lower electronic states, 2 runs (145 atoms): 21 to 22 s each on one H200."]}